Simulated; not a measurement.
{"formula": "Fr2Rb2OAt2", "space_group": "I4/mmm", "property": "Bader charges", "method": {"name": "r²SCAN+rVV10, with Bader's analysis of the density", "program": "our DFT code", "known_error": "In our tests on over 100 crystals, our DFT code's and VASP's mean charges of an element differed by 0.01 e in the median, and by about 0.3 e at most, in perchlorates, where our DFT code's match a calculation with all the electrons."}, "notes": ["A Bader charge is not an oxidation state: in a salt it's usually smaller, and in an alloy it also counts how the atoms share the space.", "Our own script averages the atoms' charges, and gives any maximum of the density on a bond between two like atoms of a non-metal or metalloid to those atoms.", "The values leave out spin–orbit coupling.", "The remaining notes are on the crystal's structure and ground state.", "Nearly all the compounds of At and Fr from which the hull is built are copies of like elements' compounds, so a missing competing phase is likelier than usual.", "Spin–orbit coupling, left out unless a result names it, is strong in At. In our r²SCAN tests it raised four astatides' formation energies by 0.2 eV per At atom, lowered KAtF₄'s by as much, and narrowed the astatides' gaps by up to 0.9 eV."], "caution": "The crystal's structure or ground state is in some doubt; see the notes after the results.", "values": {"mean_charges_e": {"Fr": 0.76, "Rb": 0.78, "O": -1.5, "At": -0.79}, "mean_basin_volumes_Å3": {"Fr": 46.6, "Rb": 28.2, "O": 21.0, "At": 64.6}}, "structure": {"cell": {"a": 5.717, "c": 19.186}, "sites": [["Fr", "4e", 0, 0, 0.1469], ["Rb", "4c", 0, 0.5, 0], ["O", "2a", 0, 0, 0], ["At", "4e", 0, 0, 0.3649]], "relaxed_in": "r²SCAN+rVV10", "starting_structure": "a guess, made by putting other elements into another crystal's structure, with its cell estimated from like compounds, by learned potentials and a fit to DFT's volumes"}, "ground_state": {"method": "r²SCAN+rVV10", "program": "our DFT code", "energy_above_hull_meV_per_atom": 12, "magnetic_order": "none"}, "notes_on_the_results": {"notes": ["The basins leave out 4% of the cell, where the density is under 0.001 electrons per bohr³.", "The remaining notes are on the crystal's structure and ground state.", "At its size, the gap in r²SCAN+rVV10 is typically 20 to 40% too narrow, by our tests, and can be under half the real one."]}, "run_times": {"this_property": ["Our DFT code, r²SCAN+rVV10 single point with Bader charges (7 atoms, 147 k-points): 37 s on 4 vCPUs (Intel Xeon)."]}}